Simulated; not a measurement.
{"formula": "NaVF6", "space_group": "C2/m", "property": "orbital make-up of the electronic states", "method": {"name": "r²SCAN, with Löwdin's projections of the states", "program": "our DFT code", "known_error": "In our tests on 61 crystals, our DFT code and VASP agreed within 0.05 eV on a centre and 1 point on a share nine times in ten, but another choice of orbitals often changes a share by 10 to 60% of itself, and typically moves a centre by 0.1 eV, or by 0.3 for an early metal's d and 0.7 for a metal's p."}, "notes": ["Our DFT code projects the states on free atoms' orbitals, made orthogonal by Löwdin's method, and our own script averages over energy, so counts and shares are approximate.", "A shell's centre is the mean energy of the middle 80% of its filled states, over all its element's atoms, and its marks are the means around their 10% and 90% points. Its count includes its share of the bonds, so a formally empty shell has one too.", "What a shell has below the lowest energy that is counted, as in the 2s bands of N, O and F, is left out, so its count can be short.", "Energies are from the valence-band top, and states are counted down to −12 eV. A shell may have gaps between its marks, so its centre is a mean and needn't be a level. Weight in a distant band can pull a mark far out, and the centre too.", "The shares of the highest filled and the lowest empty state are means over any states that are degenerate with them. Those within 0.3 eV can differ, since a flatter band nearby can outweigh that state.", "The rest of the states lies in shells that aren't named, such as most elements' outer s, or in no orbital, as between the atoms. Most metals' empty p shells aren't projected on, so their neighbours' counts and shares take in part of that weight.", "The remaining notes are on the crystal's structure and ground state.", "The gap of a halide in r²SCAN is typically 25 to 35% too narrow, by our tests."], "structure": {"cell": {"a": 9.574, "b": 5.746, "c": 5.522, "beta": 125.01}, "sites": [["Na", "2a", 0, 0, 0], ["V", "2d", 0, 0.5, 0.5], ["F", "4i", 0.2827, 0, 0.3773], ["F", "8j", 0.0466, 0.281, 0.7644]], "relaxed_in": "r²SCAN", "starting_structure": "a guess, made by putting other elements into another crystal's structure, and relaxing or resizing it with learned potentials"}, "values": {"filled_shells": {"V 3d": {"electrons_per_atom": 2.6, "centre_eV": -3.17, "lower_mark_eV": -3.8, "upper_mark_eV": -2.7}, "F 2p": {"electrons_per_atom": 5.5, "centre_eV": -1.44, "lower_mark_eV": -3.2, "upper_mark_eV": -0.2}}, "shares_within_0.3_eV_of_the_valence_band_top_percent": {"F 2p": 100}, "shares_within_0.3_eV_of_the_conduction_band_bottom_percent": {"V 3d": 72, "F 2p": 25, "the rest": 3}, "shares_of_the_highest_filled_state_percent": {"F 2p": 100}, "shares_of_the_lowest_empty_state_percent": {"V 3d": 72, "F 2p": 24, "the rest": 4}}, "ground_state": {"method": "r²SCAN", "program": "our DFT code", "energy_above_hull_meV_per_atom": 0, "magnetic_order": "none"}, "run_times": {"this_property": ["Our DFT code, r²SCAN single point with density of states (8 atoms, 6×6×6 k-mesh, 12×12×12 k-mesh for the density of states): 14 s on 16 vCPUs (AMD EPYC)."]}}